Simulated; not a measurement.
{"series": "Ordered monolayers: R = ethyl; bare wurtzite ZnO(10-10); 3.98 molecules per nm²", "what_changes": "the head", "about": "These values are gathered from the members' own records, and the series may have further members that aren't given here. A pair of members is compared in the methods that have both. The methods disagree on it if two put it in opposite orders, each by more than any stated margin, and it's otherwise too close to tell if one is within that margin. Signs are counted likewise. A percentage is null where the mean size is within the margin. Agreement between methods doesn't show that they're right.", "quantities": [{"quantity": "the energy of the equation, per molecule, in eV", "methods_and_checks": ["Plane-wave PAW DFT in VASP 6.6.1, at 0 K with no vibrations. rev-vdW-DF2 relaxed the structures, and r²SCAN+rVV10, optB88-vdW and BEEF-vdW are single points on those. These calculations missed our marks against measured monolayers, as their changes of work function are off by 69 to 87%, mostly too negative, and their energies are unchecked. A second, harder search of 55 random layers found a packing over 0.1 eV lower for 3 of them, by up to 0.3 eV (16%). It moved their changes of work function, which depend strongly on the packing, by about 0.14 eV (12%) on average, and by up to 1.6 eV."], "members": [{"member": "R–COOH → RCOO* + H*", "rev-vdW-DF2": -2.19, "r²SCAN+rVV10": -2.38, "optB88-vdW": -2.38, "BEEF-vdW": -2.02}, {"member": "R–PO(OH)₂ → RPO₃H* + H*", "note": "A proton has passed between the cell's heads, which hold 0 and 2 acidic H, so the equation gives only their average form.", "rev-vdW-DF2": -3.02, "r²SCAN+rVV10": -3.28, "optB88-vdW": -3.23, "BEEF-vdW": -2.63}, {"member": "R–SH → RS* + H*", "rev-vdW-DF2": -1.95, "r²SCAN+rVV10": -2.11, "optB88-vdW": -2.07, "BEEF-vdW": -1.72}], "agreement": {"margin": 0.1, "all methods": {"on_each_member's_sign": {"agree": 3, "disagree": 0}, "on_each_pair's_order": {"agree": 3, "disagree": 0}}, "r²SCAN+rVV10 against rev-vdW-DF2": {"on_each_member's_sign": {"agree": 3, "disagree": 0}, "on_each_pair's_order": {"agree": 3, "disagree": 0}, "mean_difference": -0.203, "mean_absolute_difference_as_percent_of_the_mean_size": 8.5, "mean_absolute_difference_in_changes_between_members_as_percent_of_their_mean_size": 9.3}, "optB88-vdW against rev-vdW-DF2": {"on_each_member's_sign": {"agree": 3, "disagree": 0}, "on_each_pair's_order": {"agree": 3, "disagree": 0}, "mean_difference": -0.173, "mean_absolute_difference_as_percent_of_the_mean_size": 7.3, "mean_absolute_difference_in_changes_between_members_as_percent_of_their_mean_size": 8.4}, "BEEF-vdW against rev-vdW-DF2": {"on_each_member's_sign": {"agree": 3, "disagree": 0}, "on_each_pair's_order": {"agree": 3, "disagree": 0}, "mean_difference": 0.263, "mean_absolute_difference_as_percent_of_the_mean_size": 11.0, "mean_absolute_difference_in_changes_between_members_as_percent_of_their_mean_size": 20.6}}}, {"quantity": "the change of work function, in eV", "methods_and_checks": ["Plane-wave PAW DFT in VASP 6.6.1, at 0 K with no vibrations. rev-vdW-DF2 relaxed the structures, and r²SCAN+rVV10, optB88-vdW and BEEF-vdW are single points on those. These calculations missed our marks against measured monolayers, as their changes of work function are off by 69 to 87%, mostly too negative, and their energies are unchecked. A second, harder search of 55 random layers found a packing over 0.1 eV lower for 3 of them, by up to 0.3 eV (16%). It moved their changes of work function, which depend strongly on the packing, by about 0.14 eV (12%) on average, and by up to 1.6 eV."], "members": [{"member": "R–COOH → RCOO* + H*", "rev-vdW-DF2": -0.66, "r²SCAN+rVV10": -0.58, "optB88-vdW": -0.65, "BEEF-vdW": -0.52}, {"member": "R–PO(OH)₂ → RPO₃H* + H*", "note": "A proton has passed between the cell's heads, which hold 0 and 2 acidic H, so the equation gives only their average form.", "rev-vdW-DF2": -0.25, "r²SCAN+rVV10": -0.14, "optB88-vdW": -0.25, "BEEF-vdW": -0.11}, {"member": "R–SH → RS* + H*", "rev-vdW-DF2": -0.68, "r²SCAN+rVV10": -0.59, "optB88-vdW": -0.67, "BEEF-vdW": -0.55}], "agreement": {"margin": 0.3, "all methods": {"on_each_member's_sign": {"agree": 2, "disagree": 0, "too_close_to_tell": 1}, "on_each_pair's_order": {"agree": 2, "disagree": 0, "too_close_to_tell": 1}}, "r²SCAN+rVV10 against rev-vdW-DF2": {"on_each_member's_sign": {"agree": 2, "disagree": 0, "too_close_to_tell": 1}, "on_each_pair's_order": {"agree": 2, "disagree": 0, "too_close_to_tell": 1}, "mean_difference": 0.0933, "mean_absolute_difference_as_percent_of_the_mean_size": 17.6, "mean_absolute_difference_in_changes_between_members_as_percent_of_their_mean_size": null}, "optB88-vdW against rev-vdW-DF2": {"on_each_member's_sign": {"agree": 2, "disagree": 0, "too_close_to_tell": 1}, "on_each_pair's_order": {"agree": 2, "disagree": 0, "too_close_to_tell": 1}, "mean_difference": 0.00667, "mean_absolute_difference_as_percent_of_the_mean_size": 1.3, "mean_absolute_difference_in_changes_between_members_as_percent_of_their_mean_size": null}, "BEEF-vdW against rev-vdW-DF2": {"on_each_member's_sign": {"agree": 2, "disagree": 0, "too_close_to_tell": 1}, "on_each_pair's_order": {"agree": 2, "disagree": 0, "too_close_to_tell": 1}, "mean_difference": 0.137, "mean_absolute_difference_as_percent_of_the_mean_size": 25.8, "mean_absolute_difference_in_changes_between_members_as_percent_of_their_mean_size": null}}}]}